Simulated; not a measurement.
{"reaction": "Ir(acac)(CO)2 + BCl3 → IrCl(CO)2 + BCl2OC(CH3)(CHC(CH3)(O))", "what": "Exchange of ligands in the gas: acac on Ir changes places with Cl on the B of BCl3.", "abbreviations": {"acac": "acetylacetonate, C5H7O2"}, "about": "One reaction of two uncharged molecules in the gas. The first is a precursor for atomic layer or chemical vapour deposition, a fragment of one or the product of its earlier exchanges, and the other a co-reactant, etchant, by-product or radical that it may meet. Such reactions run where doses overlap, and are only analogues of those on a surface. The reaction was listed by rule, so the same pair may react faster in another way, and its molecules may never have been made. Each is taken as a monomer, though some, such as BH3 and many of Al's, dimerise. Formulas show which atoms are joined, and no multiple bonds.", "method": {"program": "PySCF 2.15.1, in Gaussian basis sets with density fitting. Elements beyond Kr have scalar-relativistic core potentials, and lighter ones no relativity.", "search": "The learned potential OrbMol-v2 searched each molecule's shapes, conformers and spins. It sought the path from random guesses with the bonds half made, and by drawing the free molecules together, and followed each saddle down on both sides. Isomers of one complex are taken to interconvert freely.", "structures": "The lowest few forms of each molecule and the lowest path's saddles were relaxed in ωB97X-D3(BJ), in def2-TZVP with def2-SVP on C and H. So were that path's intermediates, and the reactants' complex and the deepest one where the potential binds them by over 34 kJ/mol, in one whole spin. That functional also gave the harmonic vibrations (by finite differences), the dipoles, the Mayer bond orders and the Hirshfeld charges, whose free atoms are spherical, spin-restricted Hartree–Fock ones.", "energies": "Single points on those structures in def2-TZVPD, with no counterpoise correction. ωB97M-V is the main method, and each molecule has the spin that is lowest in it. Open shells are unrestricted, and so is a singlet saddle, pair's complex or molecule with a partly filled d shell, where ωB97X-D3(BJ) finds that lower. Those states were tested for stability only in that functional, from which the others start. The d⁰ molecules of Cr, Ru and Os were tested too, unless a doubt says otherwise, but are taken as open shells only where all four functionals prefer that by 8 kJ/mol or more, since exact exchange favours it. Other singlet molecules are restricted and untested. r²SCAN has no exact exchange, and usually puts barriers too low. Spin–orbit coupling is left out, but for the levels of free O, OH and halogen atoms, which are from separate first-order PBE0 runs in our DFT code.", "thermal_terms": "Ideal gases at 1 bar, of rigid rotors with unscaled harmonic vibrations, each in one conformer. The entropy of modes under about 100 cm⁻¹ is damped by Grimme's formula. All the methods share these terms.", "rates": "Transition-state theory from the free reactants over each saddle, with Eckart's tunnelling. That is in series with their meeting, as hard spheres 5 Å across, and with the products' parting, by detailed balance with such a meeting (or for a single product, with its falling apart at kT/h). They're forward rates, in the limit of high pressure, with any complex in a steady state. An error of 10 kJ/mol changes one eightfold at 300 °C. The shared entropies' error can be tenfold too, and isn't in the spread."}, "known_errors": ["Against measurements on small molecules, ωB97M-V missed three of our five marks. Its reaction enthalpies are off by 7 kJ/mol on average (8%) in 27 cases with no transition metal, which passed, and by 20 (24%) in 14 with one, which missed. Its 16 rates of abstraction are off threefold on average, which passed. Its 12 other rates are off twentyfold, and their changes between like cases by 106%, which missed. The worst are its only two of transition metals: Ti(NMe2)4 with NH3 is ten million times too slow, for no known reason, and Fe(CO)4 with H2, which changes spin, 20,000 times too fast. Its 20 activation energies are off by 7 kJ/mol (42%), which missed. In that order CCSD(T), which lacks that Ti case, is off by 6%, 16%, elevenfold, eightfold and 21%. Four more cases have no calculated rate. Nearly all the rates are of silanes and germanes, and none is of Mo, W, Ru, Rh or Ir, nor of an exchange between centres, a silylation, an addition to an oxo or a transfer of O.", "In 47 random cases with a rate, most of them small, a separate search from other random starts gave one over ten times higher in 1 (2%), by 300,000 times, and over ten times lower in 2.", "DFT refines only the potential's lowest saddle for a stage, unless that fails. "], "molecules": {"Ir(acac)(CO)2": {"spin": "singlet", "reacting_bonds": ["Ir–O 2.04 Å, order 0.47; summed over that group's 2 donor atoms, 0.94"], "charges_e": ["Ir +0.09"], "dipole_D": 4.24, "symmetry_number": 2}, "BCl3": {"spin": "singlet", "reacting_bonds": ["B–Cl 1.74 Å, order 1.33"], "charges_e": ["B +0.16"], "dipole_D": 0.0, "symmetry_number": 6}, "IrCl(CO)2": {"spin": "singlet", "reacting_bonds": ["Ir–Cl 2.23 Å, order 0.98"], "charges_e": ["Ir +0.11"], "dipole_D": 1.59, "symmetry_number": 2}, "BCl2OC(CH3)(CHC(CH3)(O))": {"spin": "singlet", "reacting_bonds": ["B–O 1.50 Å, order 0.91; summed over that group's 2 donor atoms, 1.82"], "charges_e": ["B +0.14"], "dipole_D": 7.62, "symmetry_number": 1}}, "reaction_enthalpy_at_298_K_kJ_mol": {"ωB97M-V": -10.1, "PW6B95-D3(BJ)": -10.9, "PBE0-D3(BJ)": -13.0, "r²SCAN-D4": -7.5, "range": "5.5 kJ/mol, 53% of their mean size", "signs": "agree"}, "of_which_zero_point_kJ_mol": 1.5, "reaction_entropy_at_298_K_J_mol_K": 19.6, "ωB97M-V_reaction_free_energy_at_1_bar_kJ_mol": {"100 °C": -17.4, "200 °C": -19.3, "300 °C": -21.1, "400 °C": -23.0}, "paths": [{"whole_spin": "singlet", "tries": 192, "path": "The lowest found. A lower one may exist.", "stages": [{"saddle_between": "the reactants' complex and an intermediate with both the old and the new bonds, by descents on the potential, whose saddle is like this one", "imaginary_mode_cm-1": "72i", "enthalpy_over_the_free_reactants_at_298_K_kJ_mol": {"ωB97M-V": -12.1, "PW6B95-D3(BJ)": 1.1, "PBE0-D3(BJ)": -1.0, "r²SCAN-D4": 6.3, "range": "18.4 kJ/mol, of values near zero", "signs": "differ"}, "of_which_zero_point_kJ_mol": 2.5, "entropy_at_298_K_J_mol_K": -179.8, "parting": ["Ir–O 2.09 Å, order 0.35; summed over that group's 2 donor atoms, 0.44", "B–Cl 1.90 Å, order 0.93"], "forming": ["Ir–Cl 2.65 Å, order 0.33", "B–O 1.50 Å, order 0.77"], "charge_on_the_first_reactants_atoms_e": 0.3, "structure_Å": "Ir 0.00 0.00 0.00; C -0.30 -4.30 0.87; H -0.29 -4.51 -0.21; H 0.53 -4.83 1.37; H -1.24 -4.66 1.31; C -0.19 -2.82 1.11; O -0.31 -2.07 0.12; C 0.01 -2.38 2.48; H 0.37 -3.13 3.19; C -0.39 -1.18 2.96; C -0.34 -0.79 4.40; H 0.25 0.14 4.50; H -1.36 -0.57 4.76; H 0.11 -1.58 5.02; O -0.88 -0.25 2.12; C 1.40 -0.23 -1.14; O 2.28 -0.40 -1.86; C 0.28 1.82 -0.07; O 0.44 2.95 -0.09; Cl -2.58 0.51 0.31; B -2.27 0.30 2.17; Cl -2.29 1.91 3.02; Cl -3.44 -0.90 2.87"}, {"imaginary_mode_cm-1": "46i", "enthalpy_over_the_free_reactants_at_298_K_kJ_mol": {"ωB97M-V": -21.7, "PW6B95-D3(BJ)": -13.9, "PBE0-D3(BJ)": -11.9, "r²SCAN-D4": -7.5, "range": "14.2 kJ/mol, 103% of their mean size", "signs": "agree"}, "of_which_zero_point_kJ_mol": 2.1, "entropy_at_298_K_J_mol_K": -168.7, "parting": ["Ir–O 2.10 Å, order 0.29", "B–Cl 2.65 Å, order 0.25"], "forming": ["Ir–Cl 2.35 Å, order 0.62", "B–O 1.38 Å, order 1.24"], "charge_on_the_first_reactants_atoms_e": 0.22, "structure_Å": "Ir 0.00 0.00 0.00; C -1.86 -4.76 1.50; H -2.60 -4.83 0.68; H -1.06 -5.49 1.29; H -2.35 -5.03 2.45; C -1.31 -3.37 1.54; O -0.74 -2.97 0.38; C -1.46 -2.56 2.61; H -1.94 -3.01 3.47; C -1.08 -1.16 2.80; C -1.20 -0.65 4.22; H -0.93 0.41 4.26; H -2.23 -0.79 4.58; H -0.54 -1.24 4.87; O -0.71 -0.36 1.94; C 0.74 0.34 -1.64; O 1.22 0.53 -2.66; C -1.49 1.01 -0.44; O -2.41 1.63 -0.70; Cl 1.83 -1.31 0.66; B 0.45 -3.42 -0.16; Cl 1.43 -4.61 0.68; Cl 0.66 -3.18 -1.88"}], "lowest_complexes_found": [{"what": "the products' complex", "enthalpy_over_the_free_reactants_at_298_K_kJ_mol": {"ωB97M-V": -135.1, "PW6B95-D3(BJ)": -129.0, "PBE0-D3(BJ)": -131.6, "r²SCAN-D4": -121.9, "range": "13.2 kJ/mol, 10% of their mean size", "signs": "agree"}, "entropy_at_298_K_J_mol_K": -167.6, "parting": ["Ir–O 3.46 Å, order 0.00", "B–Cl 4.11 Å, order 0.00"], "forming": ["Ir–Cl 2.33 Å, order 0.71", "B–O 1.46 Å, order 1.00; summed over that group's 2 donor atoms, 2.01"], "other_bonds_between_the_two": ["Ir–Cl 2.43 Å, order 0.44"], "charge_on_the_first_reactants_atoms_e": 0.29}, {"what": "an intermediate with both the old and the new bonds", "enthalpy_over_the_free_reactants_at_298_K_kJ_mol": {"ωB97M-V": -23.5, "PW6B95-D3(BJ)": -13.7, "PBE0-D3(BJ)": -16.0, "r²SCAN-D4": -7.4, "range": "16.1 kJ/mol, 106% of their mean size", "signs": "agree"}, "entropy_at_298_K_J_mol_K": -163.2, "parting": ["Ir–O 2.09 Å, order 0.33", "B–Cl 2.04 Å, order 0.74"], "forming": ["Ir–Cl 2.39 Å, order 0.49", "B–O 1.43 Å, order 1.03"], "charge_on_the_first_reactants_atoms_e": 0.23}, {"what": "the reactants' complex", "enthalpy_over_the_free_reactants_at_298_K_kJ_mol": {"ωB97M-V": -22.2, "PW6B95-D3(BJ)": -9.2, "PBE0-D3(BJ)": -8.3, "r²SCAN-D4": -0.3, "range": "21.9 kJ/mol, 219% of their mean size", "signs": "too near zero to tell"}, "entropy_at_298_K_J_mol_K": -172.9, "parting": ["Ir–O 2.09 Å, order 0.38; summed over that group's 2 donor atoms, 0.59", "B–Cl 1.84 Å, order 1.11"], "forming": ["Ir–Cl 3.11 Å, order 0.12", "B–O 1.55 Å, order 0.66"], "charge_on_the_first_reactants_atoms_e": 0.38}]}], "rates": {"°C": [100, 200, 300, 400], "log10_rate_constant_cm3_per_molecule_and_s": {"ωB97M-V": [-14.2, -14.4, -14.5, -14.6], "PW6B95-D3(BJ)": [-16.0, -15.9, -15.7, -15.6], "PBE0-D3(BJ)": [-15.7, -15.6, -15.5, -15.5], "r²SCAN-D4": [-16.8, -16.4, -16.2, -16.0], "range": [2.6, 2.0, 1.7, 1.4]}, "ωB97M-V_log10_chance_per_collision": [-4.6, -4.8, -5.0, -5.1], "ωB97M-V_limited_at_300_°C_by": "a saddle", "ωB97M-V_tunnelling_factor_at_the_highest_saddle": [1.0, 1.0, 1.0, 1.0]}, "doubts": ["Some of these results are doubtful; see the notes after them."], "notes_on_the_results": {"doubts": ["Its highest saddle lies below the free reactants in electronic energy, where transition-state theory overstates the rate. No barrier was sought on the way into the complex before it."]}, "run_times": ["search over shapes, conformers and spins, with the learned potential OrbMol-v2, 4 runs (4 to 19 atoms): 11 to 107 s each on 4 vCPUs (AMD EPYC, Intel Xeon).", "ωB97X-D3(BJ) relaxations and vibrations, and single points in four functionals, in PySCF, 2 runs (6 to 19 atoms): 1,615 to 1,696 s each on 16 vCPUs (AMD EPYC).", "ωB97X-D3(BJ) relaxations and vibrations, and single points in four functionals, in PySCF (4 atoms): 66 s on 4 vCPUs (AMD EPYC).", "ωB97X-D3(BJ) relaxations and vibrations, and single points in four functionals, in PySCF (17 atoms): 1,466 s on 8 vCPUs (AMD EPYC).", "search for a reaction's path, with the learned potential OrbMol-v2, 2 runs (23 atoms): 1,023 to 1,945 s each on 16 vCPUs (AMD EPYC).", "ωB97X-D3(BJ) saddle search and vibrations, and single points in four functionals, in PySCF, 2 runs (23 atoms): 2,018 to 2,035 s each on 32 vCPUs (AMD EPYC).", "ωB97X-D3(BJ) relaxation of a complex, its vibrations, and single points in four functionals, in PySCF, 3 runs (23 atoms): 2,734 to 3,301 s each on 32 vCPUs (AMD EPYC)."]}